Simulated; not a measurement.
{"formula": "Sr2ZnAs2", "space_group": "Ibam", "property": "phonon spectrum", "method": {"name": "harmonic phonons by finite displacements in r²SCAN+rVV10", "program": "The DFT code for the forces and phonopy 4.13 for the interpolation, with our own scripts for the force constants and sums", "known_error": "In our tests of r²SCAN on insulators without moments, the highest optical frequency at Γ, without any longitudinal shift, was typically 1.3% from the measured one (91 crystals) and the entropy at 298 K 1.2% (62), with nine in ten within about 6 and 4%, but one soft polar mode was 30% too low."}, "notes": ["The force constants are from frozen waves at 5 distinct wavevectors, on a superlattice that is at least 12 Å across.", "The LO–TO splitting is from Born charges and ε∞ found by perturbation theory with r²SCAN.", "The optical frequencies at Γ are without the shift of the longitudinal modes.", "The sums over the modes are given whether or not the crystal survives to each temperature, and leave out anharmonicity and thermal expansion.", "An instability between the calculated wavevectors could be missed, as could a weak one to a uniform strain.", "The Debye temperature is that of a Debye spectrum with the same mean frequency, and can lie far from the usual one, which rests on the sound waves.", "The dispersion's lines are in the reciprocal axes of the conventional cell, and run from Γ up to the wave that doubles the primitive cell. A point with * is interpolated, which is least sure for the lowest branches, and can make a real mode imaginary. At ζ = 0 the longitudinal modes have their shift for that direction.", "Wavevectors q are in the reciprocal axes of the conventional cell. After ≡ comes the shortest equivalent one."], "caution": "The crystal's structure or ground state is in some doubt; see the notes after the results.", "structure": {"cell": {"a": 6.569, "b": 12.768, "c": 6.334}, "sites": [["Sr", "8j", 0.1949, 0.3605, 0], ["Zn", "4a", 0, 0, 0.25], ["As", "8j", 0.2118, 0.1131, 0]], "relaxed_in": "r²SCAN+rVV10", "starting_structure": "a guess, made by putting other elements into another crystal's structure, and relaxing or resizing it with learned potentials"}, "values": {"has_imaginary_modes": false, "highest_frequency_cm-1": 224, "optical_frequencies_at_gamma_cm-1": [83, 85, 87, 93, 96, 99, 105, 106, 109, 116, 116, 119, 120, 122, 123, 138, 147, 151, 154, 160, 163, 173, 175, 187, 191, 194, 212], "highest_longitudinal_frequency_at_gamma_cm-1": 219, "frequencies_at_zone_boundary_cm-1": {"q = (0, 0, 1) ≡ (0, 1, 0)": [42, 43, 59, 69, 74, 81, 94, 97, 101, 104, 110, 114, 119, 119, 121, 121, 123, 125, 128, 141, 145, 147, 163, 167, 171, 171, 194, 199, 212, 212], "q = (1/2, 1/2, 0)": [55, 59, 62, 70, 74, 78, 89, 95, 97, 103, 105, 111, 114, 121, 125, 128, 130, 136, 137, 144, 155, 155, 162, 166, 171, 175, 190, 193, 206, 224], "q = (0, 1/2, 1/2)": [60, 60, 71, 71, 79, 79, 92, 92, 97, 97, 108, 108, 120, 120, 123, 123, 126, 126, 139, 139, 146, 146, 177, 177, 181, 181, 193, 193, 206, 206], "q = (1/2, 0, 1/2)": [64, 64, 74, 74, 80, 80, 85, 85, 87, 87, 109, 109, 116, 116, 126, 126, 135, 135, 144, 144, 151, 151, 179, 179, 186, 186, 196, 196, 200, 200]}, "dispersion_cm-1": {"(ζ, 0, 0)": {"ζ = 0": [0, 0, 0, 83, 85, 87, 93, 96, 99, 105, 106, 109, 115, 116, 119, 122, 123, 138, 139, 147, 151, 160, 163, 173, 175, 176, 187, 194, 210, 212], "ζ = 1/2*": [53, 57, 65, 68, 78, 80, 86, 87, 100, 102, 104, 114, 115, 120, 124, 131, 132, 135, 139, 148, 152, 152, 162, 164, 172, 175, 192, 195, 204, 222], "ζ = 1": [42, 43, 59, 69, 74, 81, 94, 97, 101, 104, 110, 114, 119, 119, 121, 121, 123, 125, 128, 141, 145, 147, 163, 167, 171, 171, 194, 199, 212, 212]}, "(0, ζ, 0)": {"ζ = 0": [0, 0, 0, 83, 85, 87, 93, 96, 102, 105, 106, 109, 115, 116, 120, 120, 122, 123, 138, 147, 154, 160, 163, 173, 173, 175, 187, 191, 212, 219], "ζ = 1/2*": [27, 30, 56, 68, 78, 85, 87, 97, 101, 109, 111, 111, 115, 118, 120, 121, 123, 128, 134, 136, 148, 162, 163, 164, 172, 173, 191, 196, 212, 216], "ζ = 1": [42, 43, 59, 69, 74, 81, 94, 97, 101, 104, 110, 114, 119, 119, 121, 121, 123, 125, 128, 141, 145, 147, 163, 167, 171, 171, 194, 199, 212, 212]}, "(0, 0, ζ)": {"ζ = 0": [0, 0, 0, 83, 85, 87, 93, 96, 99, 105, 106, 109, 115, 119, 120, 122, 123, 130, 138, 147, 151, 154, 163, 173, 175, 187, 191, 194, 211, 212], "ζ = 1/2*": [50, 56, 76, 76, 77, 83, 86, 94, 97, 98, 106, 112, 112, 122, 123, 123, 129, 134, 136, 138, 139, 149, 178, 180, 181, 185, 192, 195, 203, 205], "ζ = 1": [42, 43, 59, 69, 74, 81, 94, 97, 101, 104, 110, 114, 119, 119, 121, 121, 123, 125, 128, 141, 145, 147, 163, 167, 171, 171, 194, 199, 212, 212]}}, "density_of_states": {"bin_width_cm-1": 20, "percent_of_modes": [0, 1, 5, 11, 14, 14, 18, 10, 10, 10, 6, 1]}, "mean_frequency_cm-1": 127, "mean_frequency_by_element_cm-1": {"Sr": 109, "Zn": 145, "As": 136}, "debye_temperature_of_the_mean_frequency_K": 244, "widest_gap_cm-1": 0, "zero_point_energy_meV_per_atom": 23.7, "vibrational_free_energy_meV_per_atom": {"50 K": 23, "100 K": 18, "200 K": -6, "298 K": -42, "600 K": -195, "1000 K": -457}, "vibrational_entropy_J_per_K_mol_atoms": {"50 K": 5.0, "100 K": 15.2, "200 K": 29.9, "298 K": 39.4, "600 K": 56.5, "1000 K": 69.2}, "isochoric_heat_capacity_J_per_K_mol_atoms": {"50 K": 10.1, "100 K": 18.8, "200 K": 23.1, "298 K": 24.1, "600 K": 24.7, "1000 K": 24.9}, "isochoric_specific_heat_at_298_K_J_per_g_K": 0.308, "mean_on_site_force_constant_N_per_m": {"Sr": 69, "Zn": 92, "As": 90}, "rms_displacement_along_one_axis_at_298_K_Å": {"Sr": 0.105, "Zn": 0.103, "As": 0.097}, "rms_displacement_along_one_axis_at_0_K_Å": {"Sr": 0.045, "Zn": 0.047, "As": 0.044}, "rms_displacement_by_axis_at_298_K_Å": {"Sr": {"a": 0.108, "b": 0.102, "c": 0.105}, "Zn": {"a": 0.101, "b": 0.107, "c": 0.101}, "As": {"a": 0.102, "b": 0.096, "c": 0.092}}}, "ground_state": {"method": "r²SCAN+rVV10", "program": "dft", "energy_above_hull_meV_per_atom": 0, "magnetic_order": "none"}, "notes_on_the_results": {"notes": ["The zone's boundary is listed only where a wave doubles the cell. The softest mode there has 39% of its kinetic energy on As, 39% on Sr and 22% on Zn, and moves the atoms mostly along c. Zn moves furthest.", "The spectrum has no gap wider than 6 cm⁻¹.", "The remaining notes are on the crystal's structure and ground state.", "At its size, the gap in r²SCAN+rVV10 is typically 20 to 40% too narrow, by our tests, and can be under half the real one."]}, "run_times": {"this_property": ["r²SCAN+rVV10 single point (10 atoms, 256 k-points): 29 s on 4 vCPUs (AMD EPYC).", "r²SCAN+rVV10 single point, 41 runs: from 21 s (10 atoms, 256 k-points) to 65 s (20 atoms, 128 k-points) on 16 vCPUs (AMD EPYC), summing to 30 min.", "r²SCAN DFPT permittivity and Born charges with their ground state (10 atoms, 96 k-points, further k-points of its own for the field's response): 49 s on 16 vCPUs (AMD EPYC).", "phonopy, phonon spectrum and thermal properties from given force constants (10 atoms): 2 s on 4 vCPUs (Intel Xeon).", "phonopy, phonon density of states from given force constants (10 atoms): 2 s on 4 vCPUs (Intel Xeon).", "phonopy, phonon dispersion from given force constants (10 atoms): 1 s on 4 vCPUs (Intel Xeon).", "Together these used 8.3 vCPU-hours."]}}